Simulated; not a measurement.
{"property": "how strain changes a point defect's energies", "host": "wurtzite GaN", "formula": "GaN", "defect": "an interstitial H paired with an interstitial H", "symbol": "H_i–H_i", "method": "Plane-wave PAW DFT, in a supercell of 156 sites with one k-point away from Γ, Gaussian smearing of 0.01 eV and no symmetry, at 0 K and without vibrations, dispersion or spin–orbit coupling. Each charge starts from its own lowest site, structure and spin, which a search of many sites, rebonded shapes and random moves had found in r²SCAN and HSE06, without strain and with an older build. HSE06 relaxed the atoms to 0.005 eV/Å without strain, and to 0.01 at each strain of the series. DD-r²SCAN and r²SCAN each moved the atoms again, without strain. Each method has its own lattice and elastic constants, and its cutoff's middle is 510 eV in HSE06, 570 eV in DD-r²SCAN and 570 eV in r²SCAN. DD-r²SCAN is a dielectric-dependent global hybrid on r²SCAN, whose 18.4% of exact exchange is the inverse of r²SCAN's optical permittivity. G₀W₀ gives only the slope of the host's gap, on r²SCAN's orbitals and lattice and among 6×6×2 k-points, and warned that its gap or screening isn't converged. Each relaxed cell was searched for lower electronic states. A strained one starts from the unstrained structure and magnetic order, so another form may come lower under strain. Dipoles come from the stress less the perfect supercell's, averaged over the defect's own symmetry. Charged formation energies have Kumagai and Oba's correction, with r²SCAN's static permittivity and its slope in the strain. Their dipoles take the band edge's own slope, in place of the program's estimated offset.", "known_error": "Against measurements, and as a share of their mean size, HSE06 missed the volumes of 12 dopants in Si, Ge, GaAs and diamond by 20% on average, the pressure shifts of 16 levels in Si, Ge, GaAs and InP by 19%, and the traceless dipoles of 6 defects in Si and diamond by 26%, with every clear sign right. Most of those levels' shifts are largely the band's own. No other host was checked, and so no oxide or nitride.", "definitions": "Strain and stress are positive in tension. The conventional cell's a lies along x and its b in the plane of x and y, and tensors are listed as xx, yy, zz, yz, xz and xy. The elastic dipole is minus the formation energy's slope in the strain, with the atoms' chemical potentials fixed. The relaxation volume is that energy's slope in the pressure, where 1 Å³ is 6.24 meV/GPa. It's the crystal's change of volume at a fixed number of sites. An atom's listed neighbours are only its nearest, and may leave out bonds that are over about a tenth longer. A charged defect's values depend on where its electrons go, and have the Fermi level tied to the valence band's top unless they name the conduction band. Where a strain splits either edge, dipoles and slopes take its mean, while the series takes the highest valence state and the lowest conduction one. Under biaxial strain the crystal is a film on the named plane with a free face, and under uniaxial stress a bar along the named direction with free sides, both by linear elasticity. Slopes are for the printed orientation under each equivalent plane or direction. The series takes at each sign the one that lowers the energy most, as if the defect could turn. Each charge is oriented and turned by itself, so the difference of two charges' printed slopes needn't be a level's. The values hold only for the printed form and its copies under the host's symmetry. Any form on an unlike site or along an unlike bond (basal instead of along c, or the reverse) wasn't strained, though it can lie close in energy and have slopes of the other sign.", "notes": ["At the charge +2: In the search this pair lay above its separated parts at every Fermi level, so it isn't bound, and would last only while they can't move."], "host_crystal": {"space_group": "P6_3mc", "a_b_c_Å": {"HSE06": [3.185, 3.185, 5.178], "DD-r²SCAN": [3.171, 3.171, 5.157], "r²SCAN": [3.184, 3.184, 5.184]}, "volume_per_atom_Å3": {"HSE06": 11.37, "DD-r²SCAN": 11.23, "r²SCAN": 11.38}, "bulk_modulus_GPa": {"HSE06": 199, "DD-r²SCAN": 209, "r²SCAN": 196}, "elastic_constants_in_HSE06_GPa": {"C11": 368, "C12": 134, "C13": 96, "C33": 402, "C44": 101, "C66": 117}, "band_gap_eV": {"HSE06": 3.22, "DD-r²SCAN": 3.81, "r²SCAN": 2.37}, "gap_under_pressure_meV_per_GPa": {"HSE06": 38.6, "DD-r²SCAN": 37.6, "r²SCAN": 35.7, "G₀W₀": 46.2}, "dipole_to_add_per_unit_charge_for_the_conduction_band_in_HSE06_eV": [5.9, 5.9, 11.2, 0.0, 0.0, 0.0]}, "states": [{"charge": 2, "net_spin_μB": 0, "structure_in_HSE06": {"point_group_within_0.1_Å": "m", "in_words": "One H lies between the sites, with 1 N at 1.01 Å. A second has the same distances. One Ga lies between the sites, with 3 N at 1.89 to 1.91 Å, 1 H at 2.05 Å and 1 N at 2.25 Å. A site of Ga, which in the perfect crystal has 4 neighbours at a mean 1.95 Å, is empty, with 4 N at 1.98 to 2.17 Å from its middle. The host's other largest moves are Ga by 0.74 Å.", "nearest_atoms_Å": ["Ga 0.48 0.28 -0.60", "H 0.61 0.35 1.45", "H -1.62 -0.93 -1.12", "N 0.53 0.31 2.45", "N -1.15 -0.67 -0.26", "N 0.51 2.16 -0.43", "N 2.12 -0.64 -0.43", "Ga -1.07 -0.61 -3.05", "N 0.57 0.33 -2.85"]}, "Bader_charges_and_volumes_in_HSE06": "H +0.31 e and 2.6 Å³; H +0.28 e and 2.9 Å³; Ga +1.66 e and 9.2 Å³; the perfect host's Ga +1.69 e and 9.1 Å³; the perfect host's N -1.69 e and 13.7 Å³", "elastic_dipole_eV": {"HSE06": [15.0, 16.2, 14.3, -1.1, -1.8, -1.0], "DD-r²SCAN": [15.5, 16.8, 14.2, -1.1, -1.9, -1.1], "r²SCAN": [15.6, 16.8, 14.5, -1.0, -1.8, -1.0]}, "relaxation_volume_Å3": {"HSE06": 12.2, "DD-r²SCAN": 11.9, "r²SCAN": 12.8}, "relaxation_volume_with_the_Fermi_level_at_the_conduction_band_Å3": {"HSE06": 24.6, "DD-r²SCAN": 24.0, "r²SCAN": 24.2}, "slopes_of_the_formation_energy": {"meV_per_%_of_biaxial_strain": {"(0 0 1)": {"HSE06": -243, "DD-r²SCAN": -254, "r²SCAN": -256}}, "meV_per_%_of_strain_under_uniaxial_stress": {"[1 0 0], [1 1 0]": {"HSE06": -75, "DD-r²SCAN": -77, "r²SCAN": -79}, "[0 1 0]": {"HSE06": -98, "DD-r²SCAN": -102, "r²SCAN": -102}}}}, {"charge": 0, "net_spin_μB": 0, "structure_in_HSE06": {"point_group_within_0.1_Å": "3m", "in_words": "One H lies between the sites, with 1 H at 0.73 Å, 3 Ga at 1.94 Å and 3 N at 2.15 to 2.16 Å. One H lies between the sites, with 1 H at 0.73 Å, 3 N at 2.04 Å and 6 Ga at 2.23 to 2.34 Å.", "nearest_atoms_Å": ["H 0.00 0.00 0.36", "H 0.00 0.00 -0.37", "Ga 0.00 -1.89 -0.82", "Ga 1.64 0.94 -0.82", "Ga -1.64 0.94 -0.82", "N 0.00 -1.88 1.17", "N -1.63 0.94 1.17", "N 1.63 0.94 1.17", "N -1.61 -0.93 -1.46", "N 0.00 1.86 -1.46", "N 1.61 -0.93 -1.46", "Ga 0.00 1.86 1.79", "Ga -1.61 -0.93 1.79", "Ga 1.61 -0.93 1.79"]}, "Bader_charges_and_volumes_in_HSE06": "H -0.15 e and 3.0 Å³; H +0.07 e and 2.6 Å³", "elastic_dipole_eV": {"HSE06": [6.6, 6.6, 5.0, 0.0, 0.0, 0.0], "DD-r²SCAN": [6.8, 6.8, 5.3, 0.0, 0.0, 0.0], "r²SCAN": [6.7, 6.7, 5.2, 0.0, 0.0, 0.0]}, "relaxation_volume_Å3": {"HSE06": 4.9, "DD-r²SCAN": 4.9, "r²SCAN": 5.0}, "slopes_of_the_formation_energy": {"meV_per_%_of_biaxial_strain": {"(0 0 1)": {"HSE06": -107, "DD-r²SCAN": -111, "r²SCAN": -109}}, "meV_per_%_of_strain_under_uniaxial_stress": {"[1 0 0], [1 1 0], [0 1 0]": {"HSE06": -36, "DD-r²SCAN": -37, "r²SCAN": -37}}}}], "levels": [{"transition": "(+2/0)", "above_the_valence_band_eV": {"HSE06": 1.83, "DD-r²SCAN": 1.99, "r²SCAN": 1.21}, "growth_of_its_distance_from_the_valence_band_meV_per_GPa": {"HSE06": -23, "DD-r²SCAN": -22, "r²SCAN": -24}, "growth_of_its_distance_from_the_conduction_band_meV_per_GPa": {"HSE06": 62, "DD-r²SCAN": 60, "r²SCAN": 60}}], "agreement_of_the_methods": "Each of the defect's volumes and slopes has 3 methods. Of the 10 that aren't close to zero, they agree on every sign, and their range is a median 4% of the largest size. They agree on the order of the charges' volumes.", "series_in_HSE06": {"hydrostatic_pressure": {"volume_change_%": [-1.5, 0.0, 1.5], "pressure_GPa": [3.09, 0.0, -2.88], "band_gap_eV": [3.341, 3.225, 3.11], "charge_+2": {"change_in_formation_energy_meV": [227, 0, -225], "the_same_at_the_conduction_band_meV": [459, 0, -455], "mean_distance_from_H_to_its_1_nearest_N_Å": [1.01, 1.011, 1.011]}, "charge_0": {"change_in_formation_energy_meV": [92, 0, -89], "mean_distance_from_H_to_its_1_nearest_H_Å": [0.729, 0.73, 0.731]}, "(+2/0)_above_the_valence_band_eV": [1.762, 1.83, 1.898]}, "biaxial_strain_on_(0 0 1)": {"strain_%": [-2.0, -1.0, 0.0, 1.0, 2.0], "stress_GPa": [-9.77, -4.71, 0.0, 4.37, 8.4], "volume_change_per_unit_strain": 1.52, "band_gap_eV": [3.321, 3.282, 3.225, 3.094, 2.944], "rise_of_the_valence_top_beyond_its_mean_slope_meV": [15, 4, 0, 62, 137], "charge_+2": {"change_in_formation_energy_meV": [528, 257, 0, -124, -219], "the_same_at_the_conduction_band_meV": [721, 371, 0, -386, -781], "mean_distance_from_H_to_its_1_nearest_N_Å": [1.01, 1.01, 1.011, 1.011, 1.012]}, "charge_0": {"change_in_formation_energy_meV": [221, 109, 0, -106, -208], "mean_distance_from_H_to_its_1_nearest_H_Å": [0.729, 0.73, 0.73, 0.731, 0.732]}, "(+2/0)_above_the_valence_band_eV": [1.676, 1.756, 1.83, 1.839, 1.835]}, "uniaxial_stress_along_[1 0 0]_unless_another_is_named": {"strain_%": [-1.0, 0.0, 1.0], "stress_GPa": [-3.15, 0.0, 3.02], "volume_change_per_unit_strain": 0.52, "band_gap_eV": [3.206, 3.225, 3.166], "rise_of_the_valence_top_beyond_its_mean_slope_meV": [39, 0, 36], "charge_+2": {"direction": ["[1 0 0]", null, "[0 1 0]"], "change_in_formation_energy_meV": [153, 0, -30], "the_same_at_the_conduction_band_meV": [115, 0, -148], "mean_distance_from_H_to_its_1_nearest_N_Å": [1.011, 1.011, 1.011]}, "charge_0": {"change_in_formation_energy_meV": [36, 0, -36], "mean_distance_from_H_to_its_1_nearest_H_Å": [0.73, 0.73, 0.731]}, "(+2/0)_above_the_valence_band_eV": [1.771, 1.83, 1.827]}}, "run_times": ["HSE06 relaxation and search for lower states of the perfect supercell, in the DFT code (156 atoms): 30 s on one H200.", "HSE06 relaxation and search for lower states, in the DFT code, 2 runs (158 atoms): 29 to 36 s each on one H200.", "HSE06 relaxations and searches for lower states under strain of the perfect supercell, in the DFT code, 4 runs (156 atoms): 46 to 88 s each on one H200.", "HSE06 relaxations and searches for lower states under strain, in the DFT code (158 atoms): 200 s on one H100.", "HSE06 relaxations and searches for lower states under strain, in the DFT code (158 atoms): 212 s on one H200.", "DD-r²SCAN relaxation and search for lower states of the perfect supercell, in the DFT code (156 atoms): 40 s on one H200.", "DD-r²SCAN relaxation and search for lower states, in the DFT code, 2 runs (158 atoms): 39 to 41 s each on one H200.", "r²SCAN relaxation and search for lower states of the perfect supercell, in the DFT code (156 atoms): 181 s on 8 vCPUs (AMD EPYC).", "r²SCAN relaxation and search for lower states, in the DFT code, 2 runs (158 atoms): 123 to 129 s each on 8 vCPUs (AMD EPYC)."]}